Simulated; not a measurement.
{"formula": "YBO2Te", "space_group": "Cmc2_1", "property": "elastic stiffness", "method": {"name": "r²SCAN, from the stresses under strains of about 1% with the atoms relaxed, at 0 K", "program": "dft", "known_error": "In our tests of r²SCAN on semiconductors and insulators without moments, the bulk modulus was typically 6% from the measured one (167 crystals), and the shear modulus 4%, mostly too high (57)."}, "notes": ["The constants are the independent ones, in Voigt's notation, with x along a and y in the plane of a and b.", "The first three moduli are a polycrystal's, as Hill's means of Reuss's and Voigt's bounds, and they give the sound speeds and the Debye temperature. The hydrostatic bulk modulus is a single crystal's, in the limit of zero pressure. The minimum conductivity is Cahill's estimate of what vibrations alone would carry in the same solid fully disordered, at high temperature, and isn't the crystal's.", "An elastically stable crystal can still have unstable vibrations.", "The values leave out spin–orbit coupling.", "The remaining notes are on the crystal's structure and ground state.", "The gap in r²SCAN is typically 20 to 30% too narrow, by our tests."], "caution": "Some of these results are doubtful; see the notes after them.", "structure": {"cell": {"a": 6.101, "b": 16.483, "c": 4.229}, "sites": [["Y", "4a", 0, 0.1783, 0], ["B", "4a", 0, 0.0403, 0.4151], ["O", "4a", 0, 0.0308, 0.0871], ["O", "4a", 0, 0.1164, 0.5153], ["Te", "4a", 0, 0.3227, 0.5057]], "relaxed_in": "r²SCAN", "starting_structure": "a guess, made by putting other elements into another crystal's structure, and relaxing or resizing it with learned potentials"}, "values": {"bulk_modulus_GPa": 44.1, "shear_modulus_GPa": 18.3, "young_modulus_GPa": 48.2, "poisson_ratio": 0.32, "elastically_stable": true, "elastic_constants_GPa": {"C11": 112, "C12": 12.7, "C13": 13.7, "C22": 55.1, "C23": 22.4, "C33": 173, "C44": 36.4, "C55": 15.3, "C66": 1.6}, "density_g_per_cm3": 4.05, "hydrostatic_bulk_modulus_GPa": 39.5, "bulk_modulus_bounds_GPa": [39.5, 48.6], "shear_modulus_bounds_GPa": [6.5, 30.1], "universal_anisotropy_index": 18, "bulk_over_shear_modulus": 2.41, "young_moduli_along_x_y_z_GPa": [109, 51.1, 163], "linear_compressibilities_along_x_y_z_per_TPa": [6.79, 15.3, 3.27], "longitudinal_sound_speed_km_per_s": 4.11, "transverse_sound_speed_km_per_s": 2.12, "mean_sound_speed_km_per_s": 2.38, "debye_temperature_K": 256, "minimum_lattice_thermal_conductivity_W_per_m_K": 0.61}, "ground_state": {"method": "r²SCAN", "program": "dft", "energy_above_hull_meV_per_atom": 0, "magnetic_order": "none"}, "notes_on_the_results": {"notes": ["The crystal is so anisotropic that its polycrystal's shear modulus, and what follows from that, is only a rough guide."]}, "run_times": {"this_property": ["r²SCAN relaxation in a fixed cell for the elastic constants, 6 runs (10 atoms, 105 k-points): from 12 s (5 steps) to 21 s (6 steps) on 16 vCPUs (AMD EPYC), summing to 98 s.", "r²SCAN relaxation in a fixed cell for the elastic constants (10 atoms, 105 k-points, 3 steps): 18 s on 4 vCPUs (AMD EPYC).", "Together these used 27 vCPU-minutes."]}}